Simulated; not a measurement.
{"material": "amorphous Si₃₆Al₃₄Sc₂₃Mg₇ oxynitride with 13% N", "family": "silicate, aluminate and oxynitride glasses", "design": {"Al": 34, "Mg": 7, "Sr": 0, "La": 0, "Y": 0, "Sc": 23, "Ta": 0, "Ti": 0, "nitrogen": 13}, "nominal_atomic_percent": {"Si": 14.15, "Al": 13.36, "Sc": 9.04, "Mg": 2.75, "O": 52.81, "N": 7.89}, "method": "One small cell of this glass, which a learned potential quenched from the melt. r²SCAN in the DFT code relaxed the atoms without spin, in a cell whose volume the potential had set, and HSE06 was run on the result. A gap lies between a cell's highest filled and lowest empty levels at Γ, so tail and defect states count. The formation energy is from the elements' crystals and O₂ and N₂ molecules, with no correction. The quench is many orders of magnitude faster than any real melt's, and the glass has no hydrogen or pores, so a deposited film may be denser or lighter. This composition may crystallise, unmix or lose nitrogen when it is really melted.", "check_against_measurements": "None of these values has been checked against measurements.", "atoms_in_the_cell": {"Al": 11, "Mg": 3, "N": 6, "O": 43, "Sc": 7, "Si": 11}, "shows_crystalline_order": false, "formation_energy_ev_per_atom": -2.909, "r2scan_gap_ev": 3.199, "hse06_gap_ev": 4.263, "relaxation": {"converged": true, "steps": 8, "energy_change_ev": -0.108, "largest_force_left_ev_per_angstrom": 0.042}, "structure_from_the_learned_potential": {"cubic_cell_side_angstrom": 9.969, "positions_angstrom": {"Al": [[4.462, 1.503, 2.4], [6.461, 7.641, 5.222], [6.39, 8.827, 2.46], [3.948, 8.748, 0.566], [3.428, 7.805, 5.808], [9.954, 4.596, 9.566], [4.76, 6.646, 3.007], [3.59, 4.458, 1.706], [0.568, 9.574, 3.072], [3.163, 0.531, 7.221], [2.122, 1.51, 1.07]], "Mg": [[5.317, 0.63, 4.959], [2.625, 3.157, 8.453], [6.661, 3.942, 2.055]], "N": [[2.731, 6.075, 2.44], [6.314, 3.408, 8.831], [7.951, 3.909, 3.703], [5.704, 6.092, 9.127], [8.366, 5.308, 8.743], [3.609, 7.14, 7.511]], "O": [[0.734, 6.026, 0.472], [0.333, 7.465, 7.79], [3.808, 4.366, 9.9], [1.667, 9.748, 7.627], [1.866, 0.022, 4.189], [9.643, 9.476, 9.358], [7.723, 4.041, 6.46], [1.304, 4.617, 8.377], [2.516, 7.773, 0.287], [4.732, 7.189, 4.732], [6.32, 7.522, 7.032], [5.62, 2.386, 1.408], [1.04, 2.503, 4.236], [7.855, 9.042, 1.548], [9.025, 2.853, 8.457], [2.015, 7.139, 4.97], [4.027, 1.49, 8.384], [9.611, 3.494, 0.988], [6.697, 7.352, 3.394], [4.918, 7.97, 1.801], [5.059, 4.952, 2.574], [6.868, 9.413, 5.322], [3.759, 1.815, 4.06], [5.593, 0.271, 3.052], [2.84, 4.634, 4.673], [3.539, 0.404, 1.193], [0.73, 8.005, 2.304], [9.124, 9.512, 4.064], [1.493, 1.938, 9.502], [5.042, 8.784, 9.161], [3.998, 9.52, 6.03], [8.293, 1.68, 5.432], [9.02, 9.412, 6.78], [5.905, 2.617, 5.209], [2.946, 2.823, 1.911], [0.412, 5.351, 3.636], [8.064, 6.729, 5.339], [2.635, 1.941, 6.199], [7.535, 5.716, 1.356], [0.618, 0.917, 1.824], [4.163, 4.231, 7.429], [7.462, 0.617, 9.483], [7.772, 7.708, 9.311]], "Sc": [[9.543, 1.677, 9.941], [8.382, 6.868, 7.256], [8.378, 6.047, 3.471], [1.991, 6.47, 8.525], [5.648, 1.562, 9.522], [4.072, 3.482, 5.578], [9.878, 3.42, 3.004]], "Si": [[5.036, 4.54, 8.787], [7.293, 6.152, 9.798], [8.094, 9.175, 9.95], [7.479, 3.09, 5.134], [5.114, 7.445, 8.172], [1.617, 6.989, 1.448], [8.384, 0.066, 5.365], [1.959, 5.826, 4.033], [0.268, 9.088, 7.839], [7.778, 3.801, 8.08], [2.215, 1.513, 4.627]]}}, "structure_relaxed_by_dft": {"cubic_cell_side_angstrom": 9.969, "positions_angstrom": {"Al": [[4.462, 1.488, 2.417], [6.479, 7.634, 5.21], [6.419, 8.825, 2.469], [3.976, 8.754, 0.556], [3.426, 7.794, 5.796], [9.968, 4.67, 9.633], [4.753, 6.652, 2.984], [3.593, 4.453, 1.704], [0.583, 9.62, 3.079], [3.178, 0.514, 7.263], [2.122, 1.513, 1.074]], "Mg": [[5.307, 0.614, 4.966], [2.59, 3.143, 8.402], [6.655, 3.939, 2.056]], "N": [[2.758, 6.102, 2.441], [6.293, 3.428, 8.835], [7.959, 3.915, 3.708], [5.683, 6.092, 9.138], [8.365, 5.273, 8.768], [3.612, 7.098, 7.483]], "O": [[0.746, 6.073, 0.5], [0.291, 7.457, 7.77], [3.783, 4.365, 9.896], [1.696, 9.685, 7.663], [1.878, 0.019, 4.213], [9.624, 9.472, 9.349], [7.691, 4.067, 6.472], [1.283, 4.627, 8.414], [2.565, 7.752, 0.261], [4.741, 7.208, 4.714], [6.334, 7.493, 7.022], [5.61, 2.382, 1.425], [1.027, 2.489, 4.277], [7.864, 9.029, 1.525], [8.96, 2.746, 8.394], [2.004, 7.127, 4.969], [3.997, 1.495, 8.438], [9.588, 3.502, 0.976], [6.734, 7.352, 3.398], [4.957, 7.974, 1.781], [5.065, 4.956, 2.56], [6.879, 9.414, 5.329], [3.757, 1.808, 4.081], [5.607, 0.264, 3.065], [2.86, 4.644, 4.658], [3.535, 0.4, 1.207], [0.808, 8.083, 2.281], [9.125, 9.561, 4.052], [1.485, 1.931, 9.5], [5.012, 8.799, 9.108], [4.0, 9.509, 6.056], [8.285, 1.7, 5.415], [9.064, 9.468, 6.756], [5.901, 2.638, 5.2], [2.938, 2.823, 1.916], [0.427, 5.354, 3.584], [8.083, 6.706, 5.336], [2.633, 1.935, 6.24], [7.539, 5.703, 1.367], [0.605, 0.984, 1.854], [4.143, 4.224, 7.422], [7.405, 0.582, 9.477], [7.759, 7.681, 9.306]], "Sc": [[9.55, 1.696, 9.912], [8.365, 6.809, 7.257], [8.389, 6.028, 3.47], [1.988, 6.484, 8.514], [5.653, 1.601, 9.521], [4.067, 3.483, 5.583], [9.902, 3.382, 3.005]], "Si": [[4.998, 4.546, 8.787], [7.275, 6.133, 9.81], [8.074, 9.159, 9.926], [7.472, 3.106, 5.144], [5.109, 7.437, 8.156], [1.656, 7.024, 1.446], [8.381, 0.084, 5.36], [1.971, 5.828, 4.016], [0.26, 9.087, 7.834], [7.771, 3.775, 8.089], [2.219, 1.512, 4.663]]}}, "run_times": ["a learned potential's quench at 7 K/ps in LAMMPS, 4 melts to a run, 4 runs (397 to 402 atoms): 4,326 to 4,376 s each on 4 vCPUs (AMD EPYC).", "a learned potential's quench of 6 small cells in LAMMPS (79 atoms): 222 s on 4 vCPUs (AMD EPYC).", "r²SCAN relaxation, 6 runs (79 to 81 atoms): 34 to 106 s each on 16 vCPUs (AMD EPYC, Intel Xeon).", "r²SCAN single point, 6 runs (79 to 81 atoms): 6 to 19 s each on 16 vCPUs (AMD EPYC, Intel Xeon).", "HSE06 single point, 6 runs (79 to 81 atoms): 14 to 18 s each on 16 vCPUs (AMD EPYC, Intel Xeon)."]}